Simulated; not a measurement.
{"material": "R-3m GeSb₂Te₄(0001) on R-3m Bi₄Te₃(10-14)", "family": "junctions of semiconductors and insulators", "design": {"substrate": "Bi4Te3", "film": "GeSb2Te4", "fit": 1}, "method": "One abrupt interface between two stoichiometric slabs in vacuum, at 0 K, with the film strained to the substrate. Indices are on the axes of each space group's standard setting. Each crystal was relaxed beforehand in r²SCAN+rVV10 in VASP. The learned potential PET-MAD ranked its faces and endings, and with D3 chose the arrangement, and but for magnetic metals and some other magnets set the film's thinning and inner displacements and each slab's far face, which DFT holds as they are. r²SCAN+rVV10 in our DFT code (PAW, 480 eV, dipole correction) relaxed up to 6 Å on each side of the interface, and the same atoms of each slab alone, for up to three pairs of endings. The values are those of the pair with the highest work of separation less the cost of its two cuts, which is the potential's less what the bare slabs gain in DFT. Band edges are those of the unstrained bulk crystals in HSE06, plus any spin–orbit shift, lined up by the atoms' potentials in each slab's middle, and followed to the interface along any field there. The spin–orbit shifts of Bi₄Te₃ and GeSb₂Te₄ are HSE06's own, on that build. They're how far the whole zone's edges move, against the mean potential, when the coupling is turned on.", "check_against_measurements": {"summary": "The valence offsets were compared with published measurements on 103 pairs, whatever face was measured, and the conduction offsets on 40, many of them derived from measured gaps. They were 0.91 and 0.93 eV off (root mean square). Half of the valence offsets were within 0.38 eV, but 19 missed by over 1 eV, and the worst by 3.9 eV. Sorted afterwards, those with a face that is said to be made neutral by a partly filled plane, or with a warning of a field, did no better than predicting no change, and those with a gap of over 6 eV were about 1.2 eV off. The work and the dipole are unchecked. About a fifth of the library was added after this comparison: most of its magnets, ordered alloys and semimetals, every crystal of over 24 atoms, and those with Pr, Nd or a noble gas.", "properties": {"valence offset": {"bar": "missed, with a mean error in a change of 0.92 eV, against a bar of 0.35 and 1.76 for predicting no change", "least_change_taken_as_resolved": "0.95 eV"}, "conduction offset": {"bar": "missed, with a mean error in a change of 0.70 eV, against a bar of 0.35 and 1.42 for predicting no change", "least_change_taken_as_resolved": "0.95 eV"}}}, "known_limit": "Our DFT code often warns that a k-mesh, which is shifted off Γ, lacks the crystal's symmetry. For 107 bulk crystals with that warning, the HSE06 gaps were within 0.1 eV of VASP's. Its effect on the slabs is untested.", "warnings": ["GeSb₂Te₄ is a small ordered cell, which stands for a crystal whose mixed atoms are usually disordered. Its gap and band edges may differ from a random one's by a few tenths of an eV.", "Nothing tests how far the two crystals would react in time, or whether this interface could be grown. Other faces, endings or oxygen contents can give very different values."], "caution": "Some of these results are doubtful; see the notes after them.", "substrate": {"formula": "Bi4Te3", "space_group": "R-3m", "lattice_lengths_A": [4.454, 4.454, 42.672], "face": "(10-14)", "cells_in_the_ending": 1, "outer_planes_before_relaxing": "Bi, Te at 0.3 Å, Bi at 1.0 Å, Te at 1.5 Å", "on_the_relaxed_bare_face": "each element's outermost atom lies at a depth of 0.0 Å for Bi and 0.2 Å for Te", "hse06_gap_eV": null, "r2scan_rvv10_gap_without_spin_orbit_coupling_eV": 0.1, "spin_orbit_coupling_included": true, "bare_ionisation_energy_eV": null, "bare_electron_affinity_eV": null}, "film": {"formula": "GeSb2Te4", "space_group": "R-3m", "lattice_lengths_A": [4.26, 4.26, 41.25], "face": "(0001)", "cells_in_the_ending": 1, "outer_planes_before_relaxing": "Te, Sb at 1.7 Å", "on_the_relaxed_bare_face": "each element's outermost atom lies at a depth of 0.0 Å for Te, 1.6 Å for Sb and 5.2 Å for Ge", "note": "The lattice lengths are the unstrained crystal's, and the bare levels the strained film's.", "hse06_gap_eV": 0.12, "r2scan_rvv10_gap_without_spin_orbit_coupling_eV": 0.31, "spin_orbit_coupling_included": true, "bare_ionisation_energy_eV": 4.76, "bare_electron_affinity_eV": 4.63}, "fit": "4 cells of GeSb₂Te₄(0001) on 1 of Bi₄Te₃(10-14), with [1-210] along [1-210], in 67.4 Å² and 105 atoms; the film is strained by +4.6% and +2.5% in the plane and −4.2% along its normal", "values": {"valence_offset_eV": null, "conduction_offset_eV": null, "work_of_separation_J_per_m2": 0.33, "shortest_distance_across_A": 3.2, "interface_dipole_eV": 0.4, "alignment": null}, "standard_errors": {}, "definitions": {"valence_offset_eV": "The film's valence edge less the substrate's.", "conduction_offset_eV": "The film's conduction edge less the substrate's.", "work_of_separation_J_per_m2": "The energy to part the interface into two relaxed slabs, with the film still strained.", "shortest_distance_across_A": "The shortest distance between an atom of the substrate and one of the film.", "interface_dipole_eV": "How far joining raises the film's levels against the substrate's, from where a common vacuum level puts them."}, "search": ["the learned potential PET-MAD, with D3's dispersion, relaxed 32 placings, and has a work of separation of 0.37 J/m² for this one", "Bi₄Te₃ ends, before relaxing and in one cell of its face, in Bi, Te at 0.3 Å, Bi at 1.0 Å, Te at 1.5 Å", "GeSb₂Te₄ ends, before relaxing and in one cell of its face, in Te, Sb at 1.7 Å"], "other_endings": [], "bonding": "shortest distance across 3.20 Å (Te–Bi, the film's atom first); contacts within 1.17 times their covalent radii and 0.7 Å of both atoms' shortest: Te–Bi 3.0 per nm² at 3.20–3.21 Å", "structure": {"cell_A": [[4.454, 0.0, 0.0], [0.0, 15.125, 0.0], [0.0, 0.0, 64.0]], "symbols": "Bi Te Bi Te Bi Te Bi Bi Te Bi Te Bi Te Bi Bi Te Bi Te Bi Te Bi Bi Te Bi Te Bi Te Bi Bi Te Bi Te Bi Te Bi Bi Te Bi Te Bi Te Bi Bi Te Bi Te Bi Te Bi Te Sb Te Ge Te Sb Te Te Sb Te Ge Te Sb Te Te Sb Te Ge Te Sb Te Te Sb Te Ge Te Sb Te Te Sb Te Ge Te Sb Te Te Sb Te Ge Te Sb Te Te Sb Te Ge Te Sb Te Te Sb Te Ge Te Sb Te", "substrate_atoms": 49, "positions_from_the_learned_potential_A": [[2.23, 0.63, 6.86], [4.45, 2.68, 6.87], [2.22, 4.86, 7.94], [0.0, 7.0, 8.19], [2.22, 9.46, 8.9], [0.0, 11.48, 9.36], [2.23, 14.61, 9.63], [0.0, 1.41, 10.45], [2.23, 4.14, 10.79], [4.45, 6.24, 11.34], [2.23, 8.55, 11.83], [4.45, 10.89, 12.4], [2.23, 12.93, 13.03], [0.0, 0.67, 13.36], [2.23, 2.65, 14.01], [4.45, 5.52, 14.34], [2.23, 7.55, 14.98], [4.45, 9.88, 15.5], [2.23, 12.2, 16.03], [0.0, 14.24, 16.66], [2.23, 1.98, 16.99], [4.45, 3.96, 17.64], [2.23, 6.83, 17.97], [0.0, 8.87, 18.6], [2.23, 11.19, 19.13], [4.45, 13.52, 19.66], [2.23, 0.42, 20.29], [0.0, 3.29, 20.62], [2.23, 5.27, 21.27], [4.45, 8.14, 21.6], [2.23, 10.18, 22.23], [4.45, 12.5, 22.76], [2.23, 14.83, 23.28], [0.0, 1.73, 23.92], [2.23, 4.6, 24.25], [4.45, 6.59, 24.9], [2.23, 9.46, 25.23], [0.0, 11.49, 25.86], [2.23, 13.77, 26.52], [4.45, 0.95, 26.95], [2.23, 3.04, 27.49], [4.45, 5.99, 27.89], [2.23, 7.98, 28.6], [0.0, 10.86, 28.9], [2.24, 12.9, 29.51], [4.45, 0.09, 29.92], [2.26, 2.41, 30.38], [0.02, 4.5, 30.87], [2.26, 6.79, 31.44], [0.07, 13.16, 57.14], [2.19, 11.88, 55.52], [0.08, 10.67, 53.56], [4.38, 13.19, 51.92], [2.29, 11.96, 50.26], [2.2, 14.47, 48.33], [0.05, 13.23, 46.7], [2.27, 11.94, 43.96], [4.42, 10.66, 42.34], [0.06, 13.22, 40.41], [2.16, 11.92, 38.75], [2.31, 14.42, 37.08], [4.44, 13.3, 35.04], [2.3, 12.1, 33.35], [2.29, 1.81, 57.14], [4.42, 0.54, 55.52], [2.3, 14.45, 53.56], [2.16, 1.84, 51.92], [0.06, 0.61, 50.26], [4.43, 3.13, 48.33], [2.27, 1.89, 46.7], [0.05, 0.6, 43.96], [2.19, 14.44, 42.34], [2.29, 1.87, 40.41], [4.38, 0.58, 38.75], [0.06, 3.2, 37.14], [2.2, 1.84, 35.31], [0.06, 0.78, 33.58], [0.07, 5.6, 57.14], [2.19, 4.32, 55.52], [0.08, 3.11, 53.56], [4.38, 5.62, 51.92], [2.29, 4.4, 50.26], [2.2, 6.91, 48.33], [0.05, 5.67, 46.7], [2.27, 4.38, 43.96], [4.42, 3.1, 42.34], [0.06, 5.66, 40.41], [2.16, 4.36, 38.75], [2.28, 7.06, 37.08], [4.44, 5.64, 35.25], [2.25, 4.36, 33.75], [2.29, 9.38, 57.14], [4.42, 8.1, 55.52], [2.3, 6.89, 53.56], [2.16, 9.4, 51.92], [0.06, 8.18, 50.26], [4.43, 10.69, 48.33], [2.27, 9.45, 46.7], [0.05, 8.16, 43.96], [2.19, 6.88, 42.34], [2.29, 9.44, 40.41], [4.38, 8.14, 38.75], [0.1, 10.69, 36.96], [2.21, 9.54, 35.1], [0.06, 8.17, 33.27]], "relaxed_positions_A": [[2.23, 0.63, 6.86], [4.45, 2.68, 6.87], [2.22, 4.86, 7.94], [0.0, 7.0, 8.19], [2.22, 9.46, 8.9], [0.0, 11.48, 9.36], [2.23, 14.61, 9.63], [0.0, 1.41, 10.45], [2.23, 4.14, 10.79], [4.45, 6.24, 11.34], [2.23, 8.55, 11.83], [4.45, 10.89, 12.4], [2.23, 12.93, 13.03], [0.0, 0.67, 13.36], [2.23, 2.65, 14.01], [4.45, 5.52, 14.34], [2.23, 7.55, 14.98], [4.45, 9.88, 15.5], [2.23, 12.2, 16.03], [0.0, 14.24, 16.66], [2.23, 1.98, 16.99], [4.45, 3.96, 17.64], [2.23, 6.83, 17.97], [0.0, 8.87, 18.6], [2.23, 11.19, 19.13], [4.45, 13.52, 19.66], [2.23, 0.42, 20.29], [0.0, 3.29, 20.62], [2.23, 5.27, 21.27], [4.45, 8.14, 21.6], [2.23, 10.18, 22.23], [4.45, 12.5, 22.76], [2.23, 14.83, 23.28], [0.0, 1.73, 23.92], [2.23, 4.6, 24.25], [4.45, 6.59, 24.9], [2.23, 9.46, 25.23], [0.0, 11.49, 25.86], [2.2, 13.77, 26.53], [4.44, 0.95, 26.98], [2.21, 3.03, 27.51], [4.41, 6.0, 27.89], [2.18, 7.98, 28.59], [-0.03, 10.87, 28.9], [2.26, 12.89, 29.5], [4.4, 0.09, 29.95], [2.3, 2.43, 30.39], [0.02, 4.49, 30.89], [2.3, 6.83, 31.43], [0.12, 13.19, 57.16], [2.25, 11.92, 55.53], [0.13, 10.71, 53.58], [4.44, 13.22, 51.93], [2.34, 11.99, 50.27], [2.26, 14.5, 48.35], [0.1, 13.27, 46.72], [2.33, 11.97, 43.98], [4.48, 10.69, 42.36], [0.12, 13.25, 40.42], [2.21, 11.96, 38.77], [2.38, 14.46, 37.12], [4.51, 13.3, 35.1], [2.34, 12.07, 33.43], [2.35, 1.85, 57.16], [4.48, 0.57, 55.53], [2.36, 14.49, 53.58], [2.21, 1.87, 51.93], [0.12, 0.65, 50.27], [4.48, 3.16, 48.35], [2.33, 1.92, 46.72], [0.1, 0.63, 43.98], [2.25, 14.48, 42.36], [2.35, 1.91, 40.42], [4.44, 0.61, 38.77], [0.12, 3.2, 37.17], [2.22, 1.87, 35.35], [0.13, 0.77, 33.59], [0.12, 5.63, 57.16], [2.25, 4.35, 55.53], [0.13, 3.14, 53.58], [4.44, 5.66, 51.93], [2.34, 4.43, 50.27], [2.26, 6.94, 48.35], [0.1, 5.71, 46.72], [2.33, 4.41, 43.98], [4.48, 3.13, 42.36], [0.12, 5.69, 40.42], [2.21, 4.4, 38.77], [2.33, 7.05, 37.14], [4.45, 5.7, 35.26], [2.28, 4.39, 33.75], [2.35, 9.41, 57.16], [4.48, 8.14, 55.53], [2.36, 6.92, 53.58], [2.21, 9.44, 51.93], [0.12, 8.21, 50.27], [4.48, 10.72, 48.35], [2.33, 9.49, 46.72], [0.1, 8.19, 43.98], [2.25, 6.91, 42.36], [2.35, 9.47, 40.42], [4.44, 8.18, 38.77], [0.21, 10.75, 37.04], [2.19, 9.58, 35.12], [0.08, 8.19, 33.28]], "largest_force_eV_per_A": 0.048}, "notes_on_the_results": {"warnings": ["Alone, the slab of Bi₄Te₃ has states deep in its gap, as a face that isn't fully reconstructed does. Its bare levels, the dipole and the work may therefore be far from a real surface's, and so may the line-up where the crystals hardly bond.", "Over the whole zone, and with spin–orbit coupling, HSE06 leaves Bi₄Te₃ next to no gap, so it has no band edges to line up.", "Spin–orbit coupling may close or invert GeSb₂Te₄'s gap, so its edges may be out by a few tenths of an eV.", "The comparison with measurements had no search of the whole zone, and took every spin–orbit shift from r²SCAN, so it doesn't test how the edges of GeSb₂Te₄ are found here."], "why_null": "Values of hse06_gap_eV, bare_ionisation_energy_eV, bare_electron_affinity_eV, valence_offset_eV, conduction_offset_eV and alignment that aren't known to be sound are left out."}, "run_times": ["structure search with the learned potential PET-MAD and D3 (105 atoms): 136 s on 16 vCPUs (AMD EPYC).", "r²SCAN+rVV10 potentials and edges of a bulk crystal in our DFT code, 2 runs (7 atoms): 6 to 18 s each on 16 vCPUs (AMD EPYC, Intel Xeon).", "HSE06 band edges of a bulk crystal in our DFT code, 2 runs (7 atoms): 14 to 31 s each on 16 vCPUs (AMD EPYC).", "r²SCAN+rVV10 relaxation of a slab in our DFT code, 3 runs (49 to 105 atoms): 111 to 948 s each on 16 vCPUs (Intel Xeon).", "r²SCAN+rVV10 single point of a slab in our DFT code, 3 runs (49 to 105 atoms): 55 to 277 s each on 16 vCPUs (Intel Xeon).", "HSE06 band edges of Bi₄Te₃, at listed points and over the zone, in our DFT code (7 atoms): 108 s on 16 vCPUs (AMD EPYC).", "HSE06 band edges of Bi₄Te₃ over the zone, without and with spin–orbit coupling, each started from r²SCAN, in our DFT code (7 atoms): 1,101 s on 16 vCPUs (Intel Xeon).", "HSE06 band edges of GeSb₂Te₄, at listed points and over the zone, in our DFT code (7 atoms): 35 s on 16 vCPUs (Intel Xeon).", "HSE06 band edges of GeSb₂Te₄ over the zone, without and with spin–orbit coupling, each started from r²SCAN, in our DFT code (7 atoms): 131 s on 16 vCPUs (Intel Xeon)."]}